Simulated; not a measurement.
{"film": "amorphous In–Ga–Zn oxide (In:Ga:Zn = 2:1:1)", "defect": "an added N₂ molecule", "series": "N₂ molecules in amorphous In–Ga–Zn oxide (In:Ga:Zn = 2:1:1), from site to site", "method": "Plane-wave PAW DFT in our DFT code, at the one k-point (¼, ¼, ¼) and at the film's own fixed lattice. r²SCAN found the structures, with the middle of a smooth cutoff at 330 eV in the searches and then at 540 eV. HSE06, DD-PBE0 and HISS are single points at those structures, at 510 eV. DD-PBE0 has 1/ε∞ = 0.267 of exact exchange, by the film's calculated ε∞, and HISS is a double range-separated hybrid. An even number of electrons was relaxed without spin, and then tested for a lower magnetic state in r²SCAN, but not in the hybrids. \"HSE06, relaxed\" is no single point, but has each structure converged again in HSE06. At each charge DFT relaxed starting structures about the site. Where a first round of those gave a form of the wanted sort, with an even number of electrons, a learned potential proposed more. The lowest form of that sort was taken, which needn't be the lowest in the cell. Where hops were searched, it then settled, step by step, into any lower minimum that it reaches with its charge kept, either over less than 0.2 eV or, if that minimum is no hop away, by a way no higher than its lowest hop. The film wasn't annealed about it. Only whole, neutral N₂ was searched. The first starts lay within about 3.5 Å of the chosen O, and were followed wherever they relaxed to. No dispersion correction was added, which would lower a molecule's energy in the film. Its turning and rattling are treated as harmonic vibrations, which is crude in a wide void. A hop moves the defect by over 1.5 Å, or changes which anions are bonded to each other. It keeps its charge all the way, and in r²SCAN has a barrier back of at least 0.15 eV. Ways on which the charge leaves for a band weren't aimed at, and don't count. A hop may only cross the void that it's in, and leaving that can take several times as much, so the lowest doesn't show how mobile it is. It starts beside its cell's widest void, so the barriers to leaving that are probably higher than those between narrower places. A hop's barrier is r²SCAN's highest saddle over the start, with no zero-point energy or correction for images. Where it has several, those within 0.1 eV of that one were tested too, and some lower ones, as where its prefactor is large. Its rate adds the waiting time over any of them that lengthens the wait by a quarter or more in some method. An untested one may still be the slowest. A rate is along that one way, and counts no time in any minimum but the start. A hop's end may fall further. A single hop may be undone, so these aren't the activation energies of diffusion. Climbing-image nudged elastic bands (NEBs) ran towards the likeliest neighbouring minima. A saddle was sought at each hump, and any that converged was relaxed down both sides, until saddles, or NEBs with no hump, joined the two ends, or a few rounds had run. The lowest hops found are given, with each sort of end in turn. Rates are from harmonic transition-state theory with quantum modes and no thermal expansion, times Skodje and Truhlar's tunnelling factor for a parabolic barrier. A prefactor is one saddle's rate divided by exp(−barrier/kT), so it includes the zero-point energy, which the barrier leaves out. Every method's rate has r²SCAN's prefactor, in which any other mode within 15 cm⁻¹ of zero counts as 15. The modes are the whole cell's, at the lower cutoff. Structures and charges are r²SCAN's. A way that was still unjoined after a few rounds of NEBs was dropped, unless those put it under every joined hop, in which case more were run. In, Ga and Zn count as bonded to O, F or N within 2.65, 2.35 and 2.5 Å, and to Cl within 0.35 more. Two anions are bonded within 2.1 Å, or 2.3 with Cl. A metal's count of O leaves out an added O₂. Its bond to O is broken or made if it passes that length by 0.15 Å on both sides.", "film's_making": "The film is modelled by 8 cubic, periodic and stoichiometric cells of 171 atoms, with no surface and no hydrogen of their own. A learned potential cooled each from a melt, at 10 K/ps from 1,900 to 700 K, at no pressure. r²SCAN relaxed the cells to zero pressure, though a cube keeps a shear stress of about 1 GPa, and aged them: it put a vacancy (neutral, and +2) or a proton at each O, or a hydride beside each metal atom, relaxed, undid that and relaxed again, and kept any form that was over 0.04 eV lower with no O–O or metal–metal bond. A wider search can still find lower ones. A sputtered or ALD film isn't made so, and its structure may differ.", "known_errors": "At 14 sites of seven such defects in two compositions, r²SCAN's search was repeated with about twice the starts and paths. Two, of F and Cl in an O's place, found lower starts and hadn't ended. Of the others' 14 lowest barriers, eight stayed within 0.05 eV, and six fell, by 3 to 23%, so a lower hop is often missed. Converged again in cells four times as large, in r²SCAN at the lower cutoff, 13 barriers moved by 0.06 eV (root mean square; 4% of their mean), and one of them by about 20%. Another, which moves 26 atoms, didn't converge there. At the same structures, 94 r²SCAN barriers, none of them O₂'s, differed in VASP by 0.05 eV (root mean square; 4% of their mean), and the oxide ion's by 9%. Against the RPA at the same structures, 131 barriers of F, Cl, N₂ and the oxide ion differed by 8% in r²SCAN, 4% in HSE06, 5% in DD-PBE0 and 14% in HISS (root mean squares, over their mean of 1.3 eV). These defects' prefactors weren't tested, and nor was the harmonic approximation.", "lab_check": "We know of no measured barrier or rate that is surely this defect's, so these values are unchecked.", "cell": {"atoms": "In36 Ga18 Zn18 O99", "side_Å": 12.94, "film's_density_g/cm³": 6.1}, "site": "cell 8, site 95, an O that was chosen beside its cell's widest void", "charges": [{"charge": "0", "start": {"it_is": "an N₂ molecule", "bonds": ["N–N at 1.095 Å"], "its_anions": [{"atom": "N", "its_metals_(and_how_many_O_each_has)": "none", "Bader_charge_e": 0.0}, {"atom": "N", "its_metals_(and_how_many_O_each_has)": "Zn at 2.43 Å (4 O)", "Bader_charge_e": -0.07}]}, "search": "12 relaxations at neighbouring places, 10 NEBs and 7 saddles, some of which may be the same", "hops": [{"hop": "N₂ moves to another place", "its_move_Å": 4.31, "saddles_on_the_way": 1, "film's_change": {"furthest_move": "N by 4.38 Å", "move_over_0.5_Å": "2 N, 2 Zn, 4 O and 1 Ga", "bonds_broken": "6 Zn–O", "bonds_made": "2 Ga–O and 5 Zn–O"}, "saddle": {"its_unstable_mode_moves_most": "N", "bonds": ["N–N at 1.098 Å"], "its_anions": [{"atom": "N", "its_metals_(and_how_many_O_each_has)": "none", "Bader_charge_e": -0.04}, {"atom": "N", "its_metals_(and_how_many_O_each_has)": "none", "Bader_charge_e": -0.04}], "atoms_within_3.5_Å_of_the_moving_N_xyz": "N 0.00 0.00 0.00; N 0.25 0.31 1.02; O 1.79 1.26 -1.10; O -0.04 -2.48 0.50; O -1.95 -0.34 1.57; Zn 0.36 2.47 -0.52; O -1.78 2.06 -0.30; In 1.85 -1.90 1.07; Zn -2.01 -2.14 1.03; O 2.84 0.04 1.30; Zn -1.82 1.70 -2.27; In -3.32 0.75 0.50", "imaginary_wavenumber_cm⁻¹": 87}, "end": {"it_is": "an N₂ molecule", "bonds": ["N–N at 1.098 Å"], "its_anions": [{"atom": "N", "its_metals_(and_how_many_O_each_has)": "none", "Bader_charge_e": -0.12}, {"atom": "N", "its_metals_(and_how_many_O_each_has)": "Zn at 2.36 Å (4 O)", "Bader_charge_e": -0.01}]}, "end_over_the_start_eV": {"r²SCAN": 2.55, "HSE06": 2.59, "DD-PBE0": 2.57, "HISS": 2.49, "HSE06, relaxed": 2.59}, "barrier_eV": {"r²SCAN": 2.9, "HSE06": 2.86, "DD-PBE0": 2.84, "HISS": 2.71, "HSE06, relaxed": 2.87}, "barrier's_range_across_methods": {"eV": 0.19, "percent_of_their_mean": 7}, "zero-point_change_eV": 0.09, "rates": {"100 °C": {"prefactor_THz": 0.024, "log10_of_the_rate_per_second": {"r²SCAN": -28.8, "HSE06": -28.3, "DD-PBE0": -28.0, "HISS": -26.3, "HSE06, relaxed": -28.4}, "range_in_decades": 2.5}, "250 °C": {"prefactor_THz": 0.034, "log10_of_the_rate_per_second": {"r²SCAN": -17.4, "HSE06": -17.1, "DD-PBE0": -16.8, "HISS": -15.6, "HSE06, relaxed": -17.1}, "range_in_decades": 1.8}, "400 °C": {"prefactor_THz": 0.039, "log10_of_the_rate_per_second": {"r²SCAN": -11.1, "HSE06": -10.8, "DD-PBE0": -10.7, "HISS": -9.7, "HSE06, relaxed": -10.9}, "range_in_decades": 1.4}}}], "barriers_of_the_other_hops_that_were_found,_in_r²SCAN_at_the_lower_cutoff_eV": [3.26]}], "note_on_the_runs": "A run of rough relaxations has up to four, with the time of all and the steps of the longest.", "run_times": ["rough r²SCAN relaxations of a search, in our DFT code, 3 runs (173 atoms): 779 to 2,815 s each on 4 vCPUs (AMD EPYC, Intel Xeon).", "rough r²SCAN bands, with their saddles and descents, in our DFT code, 10 runs (173 atoms): 423 to 10,413 s each on 4 vCPUs (AMD EPYC, Intel Xeon).", "r²SCAN saddle search and single point, in our DFT code (173 atoms): 672 s on 8 vCPUs (Intel Xeon).", "single points in HSE06, DD-PBE0, HISS, with the search for lower states, in our DFT code, 2 runs (173 atoms): 42 to 44 s each on one H100.", "HSE06 saddle search and single point, in our DFT code (173 atoms): 1,365 s on 16 vCPUs (Intel Xeon).", "r²SCAN relaxation and single point, in our DFT code (173 atoms): 551 s on 8 vCPUs (Intel Xeon).", "HSE06 relaxation and single point, in our DFT code (173 atoms): 31 s on one H100.", "the whole cell's rough r²SCAN force constants, by finite differences, in our DFT code, 2 runs (173 atoms): 202 to 288 s each on one H100."]}